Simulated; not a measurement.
{"series": "Single impacts of Cl at 25 eV on Si(100)-(2×1), with one F on each dimer atom, along the normal", "what_changes": "the aim", "about": "These values are gathered from the members' own records, and the series may have further members that aren't given here. A pair of members is compared in the methods that have both. The methods disagree on it if two put it in opposite orders, each by more than any stated margin, and it's otherwise too close to tell if one is within that margin. Signs are counted likewise. A percentage is null where the mean size is within the margin. Agreement between methods doesn't show that they're right.", "quantities": [{"quantity": "the share of its energy that the projectile takes away, in %", "methods_and_checks": ["Each value is from one trajectory of a neutral atom into a slab at rest, by Born–Oppenheimer dynamics in VASP in the functional that is named. It hasn't been checked against measurements. The periodic cells are small, which can change what leaves and the damage. Such cells were tested against much larger ones with Ar, on a learned potential. Where either cell lost an atom off its top, both lost as many in about 70%. The counts of broken bonds differed by 28% of their mean. Bonds are judged by distance."], "members": [{"member": "a point 0.1 Å from the highest Si atom", "note": "In r²SCAN: The Cl stays, and once relaxed lies 1.9 Å above the host's top, bonded to 1 Si (2.11 Å). Nothing leaves within 490 fs. Once relaxed, atoms of the slab that have moved by over 1 Å: 1 Si and 2 F (the deepest began level with the host's top). The furthest move is 7.33 Å. Bonds between its remaining atoms that are broken: 2 Si–Si and 1 Si–F. New ones: 2 Si–F (1.76 to 1.78 Å).", "r²SCAN": 0.0}, {"member": "point 1 of an evenly scattered sequence", "note": "In r²SCAN: The Cl stays, and once relaxed lies 2.7 Å beneath the host's top, bonded to 1 Si (2.13 Å). Nothing leaves within 377 fs. Once relaxed, atoms of the slab that have moved by over 1 Å: 1 Si (it began 3.8 Å beneath the host's top). The furthest move is 2.12 Å. Bonds between its remaining atoms that are broken: 2 Si–Si. New ones: 2 Si–Si (2.74 to 2.76 Å). Its own record lists a doubt.", "r²SCAN": 0.0}]}, {"quantity": "the projectile's greatest depth beneath the host's highest atom, in Å", "methods_and_checks": ["Each value is from one trajectory of a neutral atom into a slab at rest, by Born–Oppenheimer dynamics in VASP in the functional that is named. It hasn't been checked against measurements."], "members": [{"member": "a point 0.1 Å from the highest Si atom", "r²SCAN": 0.42}, {"member": "point 1 of an evenly scattered sequence", "note": "Its own record lists a doubt.", "r²SCAN": 4.48}]}, {"quantity": "the greatest kinetic energy of any of the slab's atoms, in eV", "methods_and_checks": ["Each value is from one trajectory of a neutral atom into a slab at rest, by Born–Oppenheimer dynamics in VASP in the functional that is named. It hasn't been checked against measurements."], "members": [{"member": "a point 0.1 Å from the highest Si atom", "r²SCAN": 14.74}, {"member": "point 1 of an evenly scattered sequence", "note": "Its own record lists a doubt.", "r²SCAN": 10.36}]}, {"quantity": "the potential energy at the step with the greatest force on the projectile, in eV", "methods_and_checks": ["Single points in VASP on structures from one r²SCAN trajectory for each member, counted from the slab at rest and the projectile far away. All the methods share those structures, and what an impact leaves is partly chance, so their agreement doesn't make a jump between members a trend. No such energy has been checked against a measurement."], "members": [{"member": "a point 0.1 Å from the highest Si atom", "r²SCAN": 8.15, "r²SCAN+rVV10": 8.0, "PBEsol": 7.37, "RPBE": 8.42}, {"member": "point 1 of an evenly scattered sequence", "note": "Its own record lists a doubt.", "r²SCAN": 10.99, "r²SCAN+rVV10": 10.77, "PBEsol": 9.85, "RPBE": 11.54}], "agreement": {"margin": 0.2, "all methods": {"on_each_member's_sign": {"agree": 2, "disagree": 0}, "on_each_pair's_order": {"agree": 1, "disagree": 0}}, "r²SCAN+rVV10 against r²SCAN": {"on_each_member's_sign": {"agree": 2, "disagree": 0}, "on_each_pair's_order": {"agree": 1, "disagree": 0}, "mean_difference": -0.185, "mean_absolute_difference_as_percent_of_the_mean_size": 1.9, "mean_absolute_difference_in_changes_between_members_as_percent_of_their_mean_size": 2.5}, "PBEsol against r²SCAN": {"on_each_member's_sign": {"agree": 2, "disagree": 0}, "on_each_pair's_order": {"agree": 1, "disagree": 0}, "mean_difference": -0.96, "mean_absolute_difference_as_percent_of_the_mean_size": 10.0, "mean_absolute_difference_in_changes_between_members_as_percent_of_their_mean_size": 12.7}, "RPBE against r²SCAN": {"on_each_member's_sign": {"agree": 2, "disagree": 0}, "on_each_pair's_order": {"agree": 1, "disagree": 0}, "mean_difference": 0.41, "mean_absolute_difference_as_percent_of_the_mean_size": 4.3, "mean_absolute_difference_in_changes_between_members_as_percent_of_their_mean_size": 9.9}}}, {"quantity": "the lasting energy of the relaxed slab and of all that left it, in eV", "methods_and_checks": ["Single points in VASP on structures from one r²SCAN trajectory for each member, counted from the slab at rest and the projectile far away. All the methods share those structures, and what an impact leaves is partly chance, so their agreement doesn't make a jump between members a trend. No such energy has been checked against a measurement. The periodic cells are small, which can change what leaves and the damage. Such cells were tested against much larger ones with Ar, on a learned potential. Where either cell lost an atom off its top, both lost as many in about 70%. The counts of broken bonds differed by 28% of their mean. Bonds are judged by distance."], "members": [{"member": "a point 0.1 Å from the highest Si atom", "note": "One k-point couples the damage to its periodic images, so each method's value includes +0.24 eV, by which a shifted 2×2 mesh changes r²SCAN's on the same structures.", "r²SCAN": 1.5, "r²SCAN+rVV10": 1.32, "PBEsol": 1.04, "RPBE": 1.73}, {"member": "point 1 of an evenly scattered sequence", "note": "One k-point couples the damage to its periodic images, so each method's value includes +0.51 eV, by which a shifted 2×2 mesh changes r²SCAN's on the same structures. Its own record lists a doubt.", "r²SCAN": 3.08, "r²SCAN+rVV10": 2.9, "PBEsol": 2.01, "RPBE": 3.08}], "agreement": {"margin": 0.3, "all methods": {"on_each_member's_sign": {"agree": 2, "disagree": 0}, "on_each_pair's_order": {"agree": 1, "disagree": 0}}, "r²SCAN+rVV10 against r²SCAN": {"on_each_member's_sign": {"agree": 2, "disagree": 0}, "on_each_pair's_order": {"agree": 1, "disagree": 0}, "mean_difference": -0.18, "mean_absolute_difference_as_percent_of_the_mean_size": 7.9, "mean_absolute_difference_in_changes_between_members_as_percent_of_their_mean_size": 0.0}, "PBEsol against r²SCAN": {"on_each_member's_sign": {"agree": 2, "disagree": 0}, "on_each_pair's_order": {"agree": 1, "disagree": 0}, "mean_difference": -0.765, "mean_absolute_difference_as_percent_of_the_mean_size": 33.4, "mean_absolute_difference_in_changes_between_members_as_percent_of_their_mean_size": 38.6}, "RPBE against r²SCAN": {"on_each_member's_sign": {"agree": 2, "disagree": 0}, "on_each_pair's_order": {"agree": 1, "disagree": 0}, "mean_difference": 0.115, "mean_absolute_difference_as_percent_of_the_mean_size": 5.0, "mean_absolute_difference_in_changes_between_members_as_percent_of_their_mean_size": 14.6}}}]}